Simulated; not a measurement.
{"series": "Adsorption of N on amorphous Al₂O₃", "what_changes": "how the surface is ended", "about": "These values are gathered from the members' own records, and the series may have further members that aren't given here. A pair of members is compared in the methods that have both. The methods disagree on it if two put it in opposite orders, each by more than any stated margin, and it's otherwise too close to tell if one is within that margin. Signs are counted likewise. A percentage is null where the mean size is within the margin. Agreement between methods doesn't show that they're right.", "quantities": [{"quantity": "adsorption energy, in eV", "methods_and_checks": ["Plane-wave PAW DFT, with one adsorbate in a periodic slab's cell. A learned potential proposed the poses, r²SCAN+rVV10 relaxed the best, and the other functionals took its lowest structure, which they relaxed again on metals and left as it was elsewhere, so another form may be lower in them. Each value is for the lowest structure found in which the adsorbate stays whole, counted from the clean slab and the free adsorbate, and is negative for binding. A member that reacted in every start, or in effect in its lowest structure, is missing. Reactions weren't searched for and no barrier was calculated, so a member with no remark on a lower product may be only metastable too. Members can also differ in their cell, as each one's coverage shows, and unlike surfaces in their slab's thickness and in how fully they're ended."], "members": [{"member": "bare amorphous Al₂O₃", "note": "0.9 per nm²; N bonded to the surface's Al at 1.85 Å; its class is unchecked against measurements", "r²SCAN+rVV10": -1.22, "rev-vdW-DF2": -1.5, "RPBE-D3": -1.38, "HSE06-D3": -1.26, "ωB97M-V": -1.1}, {"member": "amorphous Al₂O₃ with 7.2 F per nm²", "note": "0.9 per nm²; N bonded to the surface's O at 1.34 Å, with 2 Al–O bonds of the slab opened, reaching below the outermost atoms; counted from a metastable form of the clean slab; its class is unchecked against measurements", "r²SCAN+rVV10": -1.87, "rev-vdW-DF2": -2.26, "RPBE-D3": -2.11, "HSE06-D3": -1.99, "ωB97M-V": -1.81}, {"member": "amorphous Al₂O₃ with 7.2 OH per nm²", "note": "0.9 per nm²; N bonded to the surface's Al at 1.87 Å, with 2 Al–O bonds of the slab opened, reaching below the outermost atoms; counted from a metastable form of the clean slab; the search also met a lower product of a reaction, at -2.18 eV in r²SCAN+rVV10; its class is unchecked against measurements", "r²SCAN+rVV10": -0.99, "rev-vdW-DF2": -1.34, "RPBE-D3": -1.14, "HSE06-D3": -1.1, "ωB97M-V": -0.91}], "agreement": {"margin": 0.05, "all methods": {"on_each_member's_sign": {"agree": 3, "disagree": 0}, "on_each_pair's_order": {"agree": 3, "disagree": 0}}, "rev-vdW-DF2 against r²SCAN+rVV10": {"on_each_member's_sign": {"agree": 3, "disagree": 0}, "on_each_pair's_order": {"agree": 3, "disagree": 0}, "mean_difference": -0.34, "mean_absolute_difference_as_percent_of_the_mean_size": 25.0, "mean_absolute_difference_in_changes_between_members_as_percent_of_their_mean_size": 12.5}, "RPBE-D3 against r²SCAN+rVV10": {"on_each_member's_sign": {"agree": 3, "disagree": 0}, "on_each_pair's_order": {"agree": 3, "disagree": 0}, "mean_difference": -0.183, "mean_absolute_difference_as_percent_of_the_mean_size": 13.5, "mean_absolute_difference_in_changes_between_members_as_percent_of_their_mean_size": 10.2}, "HSE06-D3 against r²SCAN+rVV10": {"on_each_member's_sign": {"agree": 3, "disagree": 0}, "on_each_pair's_order": {"agree": 3, "disagree": 0}, "mean_difference": -0.09, "mean_absolute_difference_as_percent_of_the_mean_size": 6.6, "mean_absolute_difference_in_changes_between_members_as_percent_of_their_mean_size": 9.1}, "ωB97M-V against r²SCAN+rVV10": {"on_each_member's_sign": {"agree": 3, "disagree": 0}, "on_each_pair's_order": {"agree": 3, "disagree": 0}, "mean_difference": 0.0867, "mean_absolute_difference_as_percent_of_the_mean_size": 6.4, "mean_absolute_difference_in_changes_between_members_as_percent_of_their_mean_size": 6.8}}}]}